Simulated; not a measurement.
{"material": "Fm-3m Au(111) on C2/c GdNbO₄(010)", "family": "metals on semiconductors and insulators", "design": {"substrate": "GdNbO4", "film": "Au", "fit": 1}, "method": "One abrupt interface between two stoichiometric slabs in vacuum, at 0 K, with the film strained to the substrate. Indices are on the axes of each space group's standard setting. Each crystal was relaxed beforehand in r²SCAN+rVV10 in VASP. The learned potential PET-MAD ranked its faces and endings, and with D3 chose the arrangement, and but for magnetic metals and some other magnets set the film's thinning and inner displacements and each slab's far face, which DFT holds as they are. r²SCAN+rVV10 in our DFT code (PAW, 480 eV, dipole correction) relaxed up to 6 Å on each side of the interface, and the same atoms of each slab alone, for up to three pairs of endings. The values are those of the pair with the highest work of separation less the cost of its two cuts, which is the potential's less what the bare slabs gain in DFT. Band edges are those of the unstrained bulk crystals in HSE06, plus any spin–orbit shift from r²SCAN in VASP, lined up by the atoms' potentials in each slab's middle, and followed to the interface along any field there.", "check_against_measurements": {"summary": "The barriers were compared with published measurements on 249 pairs, whatever face was measured and with a pair's two barriers related by its measured gap, and were 0.45 eV off for electrons and 0.53 for holes (root mean square), with the largest misses on wide gaps. Their differences between two substrates under one metal beat predicting none, though for electrons only narrowly without the gaps of over 5 eV, but those between two metals on one substrate didn't: they were 0.44 eV off against 0.38, though 70% of those measured at 0.2 eV or more had the right sign. The works were compared with those of 62 pairs, mostly from liquid drops on ceramics or glass and then raised by 28% (the median by which the solid metals' calculated surface energies exceed their liquids' measured surface tensions), and were 0.76 J/m² too high on average, most of all on nitrides, SiC and diamond, and their differences were worse than predicting none (1.04 against 0.54 J/m²). The dipole is unchecked. Where two metals' barriers were calculated to differ by 0.65 eV or more, the measured difference was typically a third of that, so a ranking of metals is the calculation's, and may not hold in real contacts. The 25 electron barriers that were calculated at 0.6 eV or less, with 1.5 eV or more for holes, were 0.5 eV too low on average. About a fifth of the library was added after this comparison: most of its magnets, ordered alloys and semimetals, every crystal of over 24 atoms, and those with Pr, Nd or a noble gas. Eleven electron barriers with those metals, seven of them Cr's, were then 0.77 eV off, or 0.43 without Cr on BN, which was 2.2 eV too low. Three more were stopped unfinished.", "properties": {"electron barrier": {"bar": "missed, with an error in a change of substrate of 0.63 eV, against a bar of 0.40 and 1.31 for predicting no change", "least_change_taken_as_resolved": "0.65 eV"}, "hole barrier": {"bar": "missed, with an error in a change of substrate of 0.80 eV, against a bar of 0.40 and 1.71 for predicting no change", "least_change_taken_as_resolved": "0.8 eV"}}, "failed": {"a barrier's change between two metals on one substrate": "an error of 0.44 eV, against a bar of 0.40 and 0.38 for predicting no change", "work of separation": "an error in a change of 1.04 J/m², against a bar of 0.45 and 0.54 for predicting no change"}}, "warnings": ["The 4f electrons of Gd are held in the core, as for a trivalent atom, by pslibrary's PAW files with an added f projector that was set by agreement with VASP.", "Nothing tests how far the two crystals would react in time, or whether this interface could be grown. Other faces, endings or oxygen contents can give very different values."], "caution": "Some of these results are doubtful; see the notes after them.", "substrate": {"formula": "GdNbO4", "space_group": "C2/c", "lattice_lengths_A": [7.089, 11.015, 5.095], "face": "(010)", "cells_in_the_ending": 1, "outer_planes_before_relaxing": "O₂, GdNb at 1.0 Å, O₂ at 2.0 Å, O₂ at 2.7 Å", "on_the_relaxed_bare_face": "each element's outermost atom lies at a depth of 0.0 Å for O, 1.0 Å for Gd and 1.1 Å for Nb", "hse06_gap_eV": 5.19, "r2scan_rvv10_gap_without_spin_orbit_coupling_eV": 4.12, "spin_orbit_coupling_included": true, "bare_ionisation_energy_eV": 8.29, "bare_electron_affinity_eV": 3.11}, "film": {"formula": "Au", "space_group": "Fm-3m", "lattice_lengths_A": [4.112, 4.112, 4.112], "face": "(111)", "cells_in_the_ending": 1, "outer_planes_before_relaxing": "Au, Au at 2.4 Å", "note": "The lattice lengths are the unstrained crystal's, and the bare levels the strained film's.", "bare_work_function_eV": 5.28}, "fit": "11 cells of Au(111) on 3 of GdNbO₄(010), with [1-21] along [001], in 81.2 Å² and 199 atoms; the film is strained by +4.8% and −3.8% in the plane and −0.7% along its normal", "values": {"electron_barrier_eV": 1.62, "hole_barrier_eV": 3.56, "work_of_separation_J_per_m2": 0.57, "shortest_distance_across_A": 2.5, "interface_dipole_eV": 0.55}, "standard_errors": {}, "definitions": {"electron_barrier_eV": "The substrate's conduction edge less the Fermi level.", "hole_barrier_eV": "The Fermi level less the substrate's valence edge.", "work_of_separation_J_per_m2": "The energy to part the interface into two relaxed slabs, with the film still strained.", "shortest_distance_across_A": "The shortest distance between an atom of the substrate and one of the film.", "interface_dipole_eV": "How far joining raises the film's levels against the substrate's, from where a common vacuum level puts them."}, "search": ["the learned potential PET-MAD, with D3's dispersion, relaxed 32 placings, and has a work of separation of 0.53 J/m² for this one", "GdNbO₄ ends, before relaxing and in one cell of its face, in O₂, GdNb at 1.0 Å, O₂ at 2.0 Å, O₂ at 2.7 Å", "the potential has no spin, and was given Y in place of Gd"], "other_endings": [], "bonding": "shortest distance across 2.50 Å (Au–O, the film's atom first); contacts within 1.17 times their covalent radii and 0.7 Å of both atoms' shortest: Au–Gd 4.9 per nm² at 3.51–3.77 Å", "structure": {"cell_A": [[5.095, 0.0, 0.0], [1.193, 15.93, 0.0], [0.0, 0.0, 46.08]], "symbols": "O O Gd Nb O O O O Nb Gd O O O O Gd Nb O O O O Nb Gd O O O O Gd Nb O O O O Nb Gd O O O O Gd Nb O O O O Nb Gd O O O O Gd Nb O O O O Nb Gd O O O O Gd Nb O O O O Nb Gd O O O O Gd Nb O O O O Nb Gd O O O O Gd Nb O O O O Nb Gd O O O O Gd Nb O O O O Nb Gd O O O O Gd Nb O O O O Nb Gd O O O O Gd Nb O O O O Nb Gd O O O O Gd Nb O O O O Nb Gd O O Au Au Au Au Au Au Au Au Au Au Au Au Au Au Au Au Au Au Au Au Au Au Au Au Au Au Au Au Au Au Au Au Au Au Au Au Au Au Au Au Au Au Au Au Au Au Au Au Au Au Au Au Au Au Au", "substrate_atoms": 144, "positions_from_the_learned_potential_A": [[5.24, 4.22, 6.56], [2.8, 1.1, 6.56], [1.47, 2.66, 7.55], [3.82, 0.0, 7.61], [3.0, 4.04, 8.42], [5.05, 1.27, 8.43], [2.44, 1.32, 9.24], [0.51, 3.99, 9.24], [1.27, 0.0, 10.01], [4.02, 2.66, 10.25], [5.15, 0.85, 11.13], [2.89, 4.46, 11.13], [2.67, 1.81, 12.0], [0.28, 3.5, 12.0], [4.22, 5.31, 12.9], [1.47, 2.66, 13.14], [0.32, 1.36, 13.96], [2.62, 3.95, 13.96], [5.17, 3.95, 14.67], [2.87, 1.36, 14.67], [4.02, 2.66, 15.49], [1.27, 0.0, 15.74], [2.83, 3.5, 16.63], [5.21, 1.81, 16.63], [5.41, 4.47, 17.51], [2.63, 0.84, 17.51], [1.47, 2.66, 18.4], [3.82, 0.0, 18.65], [3.07, 4.01, 19.47], [4.97, 1.3, 19.47], [2.42, 1.3, 20.18], [0.52, 4.01, 20.18], [1.27, 0.0, 21.0], [4.02, 2.66, 21.24], [0.08, 0.84, 22.14], [2.87, 4.47, 22.14], [2.69, 1.8, 23.02], [5.35, 3.5, 23.01], [4.23, 5.31, 23.86], [1.47, 2.65, 24.12], [0.28, 1.36, 24.91], [2.67, 3.95, 24.9], [5.26, 3.95, 25.69], [2.78, 1.36, 25.71], [4.02, 2.67, 26.44], [1.26, 0.01, 26.63], [3.02, 3.75, 27.54], [5.02, 1.59, 27.54], [5.64, 9.53, 6.56], [3.2, 6.41, 6.56], [1.87, 7.97, 7.55], [4.22, 5.31, 7.61], [3.39, 9.35, 8.42], [5.45, 6.58, 8.43], [2.84, 6.63, 9.24], [0.9, 9.3, 9.24], [1.67, 5.31, 10.01], [4.42, 7.97, 10.25], [5.55, 6.16, 11.13], [3.29, 9.77, 11.13], [3.06, 7.12, 12.0], [0.68, 8.81, 12.0], [4.62, 10.62, 12.9], [1.87, 7.96, 13.14], [0.72, 6.67, 13.96], [3.02, 9.26, 13.96], [5.57, 9.26, 14.67], [3.27, 6.67, 14.67], [4.42, 7.96, 15.49], [1.67, 5.31, 15.74], [3.22, 8.81, 16.63], [5.61, 7.12, 16.63], [5.81, 9.78, 17.51], [3.03, 6.15, 17.51], [1.87, 7.96, 18.4], [4.22, 5.31, 18.65], [3.47, 9.32, 19.47], [5.37, 6.61, 19.47], [2.82, 6.61, 20.18], [0.92, 9.32, 20.18], [1.67, 5.31, 21.0], [4.42, 7.96, 21.24], [0.48, 6.15, 22.14], [3.26, 9.78, 22.14], [3.09, 7.12, 23.02], [5.75, 8.82, 23.02], [4.62, 10.62, 23.87], [1.88, 7.97, 24.12], [0.69, 6.67, 24.91], [3.08, 9.26, 24.93], [5.67, 9.26, 25.71], [3.2, 6.67, 25.7], [4.44, 7.95, 26.45], [1.68, 5.31, 26.61], [3.42, 9.01, 27.55], [5.47, 6.89, 27.54], [6.04, 14.84, 6.56], [3.6, 11.72, 6.56], [2.27, 13.28, 7.55], [4.62, 10.62, 7.61], [3.79, 14.66, 8.42], [5.84, 11.89, 8.43], [3.24, 11.94, 9.24], [1.3, 14.61, 9.24], [2.07, 10.62, 10.01], [4.82, 13.28, 10.25], [5.95, 11.47, 11.13], [3.68, 15.08, 11.13], [3.46, 12.43, 12.0], [1.07, 14.12, 12.0], [5.01, 15.93, 12.9], [2.27, 13.27, 13.14], [1.12, 11.98, 13.96], [3.42, 14.57, 13.96], [5.97, 14.57, 14.67], [3.66, 11.98, 14.67], [4.82, 13.27, 15.49], [2.07, 10.62, 15.74], [3.62, 14.12, 16.63], [6.01, 12.43, 16.63], [6.21, 15.09, 17.51], [3.42, 11.46, 17.51], [2.27, 13.27, 18.4], [4.62, 10.62, 18.65], [3.86, 14.63, 19.47], [5.77, 11.92, 19.47], [3.22, 11.92, 20.18], [1.32, 14.63, 20.18], [2.07, 10.62, 21.0], [4.82, 13.27, 21.24], [0.88, 11.46, 22.14], [3.66, 15.09, 22.14], [3.48, 12.43, 23.03], [6.15, 14.12, 23.03], [3.82, 0.0, 23.87], [2.27, 13.28, 24.13], [1.08, 11.98, 24.93], [3.45, 14.57, 24.93], [6.04, 14.58, 25.71], [3.59, 11.97, 25.72], [4.81, 13.28, 26.47], [2.08, 10.61, 26.65], [3.77, 14.32, 27.57], [5.86, 12.24, 27.57], [5.23, 10.84, 39.52], [3.54, 10.92, 37.11], [4.27, 12.44, 34.76], [5.25, 11.07, 32.41], [3.55, 11.15, 30.02], [2.56, 12.29, 39.52], [5.96, 12.37, 37.11], [1.6, 13.89, 34.76], [2.58, 12.53, 32.39], [6.01, 12.57, 30.04], [2.32, 15.19, 39.52], [5.72, 15.26, 37.11], [0.16, 0.85, 34.76], [2.36, 15.41, 32.41], [5.8, 15.48, 30.04], [4.99, 13.74, 39.52], [3.29, 13.82, 37.11], [4.02, 15.33, 34.76], [5.02, 13.95, 32.39], [3.33, 14.06, 30.03], [0.88, 2.15, 39.52], [4.28, 2.23, 37.11], [5.01, 3.75, 34.76], [0.91, 2.37, 32.42], [4.32, 2.44, 30.1], [3.55, 0.71, 39.52], [1.85, 0.78, 37.11], [2.58, 2.3, 34.76], [3.58, 0.92, 32.42], [1.93, 1.01, 30.01], [0.63, 5.05, 39.52], [4.03, 5.13, 37.11], [4.76, 6.64, 34.76], [0.65, 5.27, 32.41], [4.05, 5.36, 30.03], [3.3, 3.6, 39.52], [1.61, 3.68, 37.11], [2.34, 5.2, 34.76], [3.32, 3.83, 32.41], [1.6, 3.92, 30.03], [5.48, 7.95, 39.52], [3.78, 8.02, 37.11], [4.52, 9.54, 34.76], [5.49, 8.17, 32.4], [3.8, 8.27, 30.07], [3.06, 6.5, 39.52], [1.36, 6.58, 37.11], [2.09, 8.09, 34.76], [3.07, 6.73, 32.4], [1.41, 6.79, 30.03], [2.81, 9.4, 39.52], [1.11, 9.47, 37.11], [1.84, 10.99, 34.76], [2.82, 9.63, 32.43], [1.14, 9.69, 30.01]], "relaxed_positions_A": [[5.24, 4.22, 6.56], [2.8, 1.1, 6.56], [1.47, 2.66, 7.55], [3.82, 0.0, 7.61], [3.0, 4.04, 8.42], [5.05, 1.27, 8.43], [2.44, 1.32, 9.24], [0.51, 3.99, 9.24], [1.27, 0.0, 10.01], [4.02, 2.66, 10.25], [5.15, 0.85, 11.13], [2.89, 4.46, 11.13], [2.67, 1.81, 12.0], [0.28, 3.5, 12.0], [4.22, 5.31, 12.9], [1.47, 2.66, 13.14], [0.32, 1.36, 13.96], [2.62, 3.95, 13.96], [5.17, 3.95, 14.67], [2.87, 1.36, 14.67], [4.02, 2.66, 15.49], [1.27, 0.0, 15.74], [2.83, 3.5, 16.63], [5.21, 1.81, 16.63], [5.41, 4.47, 17.51], [2.63, 0.84, 17.51], [1.47, 2.66, 18.4], [3.82, 0.0, 18.65], [3.07, 4.01, 19.47], [4.97, 1.3, 19.47], [2.42, 1.3, 20.18], [0.52, 4.01, 20.18], [1.27, 0.0, 21.0], [4.02, 2.66, 21.24], [0.08, 0.84, 22.14], [2.87, 4.47, 22.14], [2.66, 1.8, 23.02], [5.37, 3.5, 23.02], [4.22, 5.31, 23.91], [1.47, 2.65, 24.16], [0.27, 1.37, 24.95], [2.66, 3.94, 24.94], [5.26, 3.96, 25.71], [2.76, 1.36, 25.73], [4.01, 2.66, 26.47], [1.26, 0.01, 26.76], [3.02, 3.71, 27.59], [5.0, 1.63, 27.59], [5.64, 9.53, 6.56], [3.2, 6.41, 6.56], [1.87, 7.97, 7.55], [4.22, 5.31, 7.61], [3.39, 9.35, 8.42], [5.45, 6.58, 8.43], [2.84, 6.63, 9.24], [0.9, 9.3, 9.24], [1.67, 5.31, 10.01], [4.42, 7.97, 10.25], [5.55, 6.16, 11.13], [3.29, 9.77, 11.13], [3.06, 7.12, 12.0], [0.68, 8.81, 12.0], [4.62, 10.62, 12.9], [1.87, 7.96, 13.14], [0.72, 6.67, 13.96], [3.02, 9.26, 13.96], [5.57, 9.26, 14.67], [3.27, 6.67, 14.67], [4.42, 7.96, 15.49], [1.67, 5.31, 15.74], [3.22, 8.81, 16.63], [5.61, 7.12, 16.63], [5.81, 9.78, 17.51], [3.03, 6.15, 17.51], [1.87, 7.96, 18.4], [4.22, 5.31, 18.65], [3.47, 9.32, 19.47], [5.37, 6.61, 19.47], [2.82, 6.61, 20.18], [0.92, 9.32, 20.18], [1.67, 5.31, 21.0], [4.42, 7.96, 21.24], [0.48, 6.15, 22.14], [3.26, 9.78, 22.14], [3.07, 7.12, 23.02], [5.78, 8.82, 23.03], [4.62, 10.62, 23.93], [1.88, 7.97, 24.16], [0.69, 6.68, 24.94], [3.07, 9.25, 24.96], [5.67, 9.27, 25.73], [3.19, 6.66, 25.72], [4.44, 7.96, 26.48], [1.68, 5.31, 26.72], [3.43, 8.98, 27.61], [5.45, 6.92, 27.59], [6.04, 14.84, 6.56], [3.6, 11.72, 6.56], [2.27, 13.28, 7.55], [4.62, 10.62, 7.61], [3.79, 14.66, 8.42], [5.84, 11.89, 8.43], [3.24, 11.94, 9.24], [1.3, 14.61, 9.24], [2.07, 10.62, 10.01], [4.82, 13.28, 10.25], [5.95, 11.47, 11.13], [3.68, 15.08, 11.13], [3.46, 12.43, 12.0], [1.07, 14.12, 12.0], [5.01, 15.93, 12.9], [2.27, 13.27, 13.14], [1.12, 11.98, 13.96], [3.42, 14.57, 13.96], [5.97, 14.57, 14.67], [3.66, 11.98, 14.67], [4.82, 13.27, 15.49], [2.07, 10.62, 15.74], [3.62, 14.12, 16.63], [6.01, 12.43, 16.63], [6.21, 15.09, 17.51], [3.42, 11.46, 17.51], [2.27, 13.27, 18.4], [4.62, 10.62, 18.65], [3.86, 14.63, 19.47], [5.77, 11.92, 19.47], [3.22, 11.92, 20.18], [1.32, 14.63, 20.18], [2.07, 10.62, 21.0], [4.82, 13.27, 21.24], [0.88, 11.46, 22.14], [3.66, 15.09, 22.14], [3.46, 12.43, 23.04], [6.17, 14.12, 23.04], [3.82, -0.0, 23.92], [2.27, 13.27, 24.17], [1.08, 11.99, 24.97], [3.45, 14.56, 24.96], [6.04, 14.59, 25.74], [3.58, 11.96, 25.75], [4.81, 13.28, 26.49], [2.08, 10.61, 26.77], [3.78, 14.29, 27.61], [5.84, 12.27, 27.62], [5.21, 10.79, 39.53], [3.51, 10.87, 37.12], [4.24, 12.39, 34.77], [5.24, 11.05, 32.44], [3.53, 11.17, 30.06], [2.54, 12.24, 39.53], [5.94, 12.32, 37.12], [1.57, 13.84, 34.77], [2.58, 12.51, 32.43], [6.0, 12.57, 30.1], [2.29, 15.14, 39.53], [5.69, 15.22, 37.12], [0.13, 0.8, 34.77], [2.34, 15.4, 32.45], [5.81, 15.49, 30.06], [4.96, 13.69, 39.53], [3.26, 13.77, 37.12], [4.0, 15.29, 34.77], [5.01, 13.94, 32.42], [3.31, 14.08, 30.09], [0.85, 2.11, 39.53], [4.25, 2.18, 37.12], [4.98, 3.7, 34.77], [0.92, 2.36, 32.44], [4.32, 2.45, 30.15], [3.52, 0.66, 39.53], [1.82, 0.73, 37.12], [2.56, 2.25, 34.77], [3.58, 0.9, 32.45], [1.93, 1.01, 30.05], [0.6, 5.0, 39.53], [4.0, 5.08, 37.12], [4.73, 6.6, 34.77], [0.64, 5.26, 32.44], [4.05, 5.37, 30.08], [3.27, 3.55, 39.53], [1.58, 3.63, 37.12], [2.31, 5.15, 34.77], [3.32, 3.81, 32.44], [1.59, 3.94, 30.07], [5.45, 7.9, 39.53], [3.76, 7.98, 37.12], [4.49, 9.49, 34.77], [5.5, 8.15, 32.42], [3.79, 8.29, 30.14], [3.03, 6.45, 39.53], [1.33, 6.53, 37.12], [2.06, 8.04, 34.77], [3.06, 6.71, 32.44], [1.42, 6.79, 30.06], [2.78, 9.35, 39.53], [1.09, 9.42, 37.12], [1.82, 10.94, 34.77], [2.81, 9.62, 32.46], [1.13, 9.7, 30.05]], "largest_force_eV_per_A": 0.008}, "notes_on_the_results": {"known_limit": "Against measurements of liquid metals on crystals with a gap, this method's works of separation did worse than predicting no change. They are those of ideal, clean faces, and can be many times the measured ones, above all on diamond, SiC and nitrides. Where our DFT code holds a lanthanide's 4f shell in the core, it uses pslibrary's PAW files with an added f projector. That projector was set by agreement with VASP, so a repeat in VASP isn't wholly independent. "}, "run_times": ["structure search with the learned potential PET-MAD and D3 (199 atoms): 246 s on 16 vCPUs (AMD EPYC).", "r²SCAN+rVV10 potentials and edges of a bulk crystal in our DFT code (12 atoms): 18 s on 16 vCPUs (AMD EPYC).", "HSE06 band edges of a bulk crystal in our DFT code (12 atoms): 48 s on 16 vCPUs (AMD EPYC).", "r²SCAN+rVV10 relaxation of a slab in our DFT code, 3 runs (144 to 199 atoms): 975 to 5,850 s each on 16 vCPUs (AMD EPYC, Intel Xeon).", "r²SCAN+rVV10 single point of a slab in our DFT code, 2 runs (144 to 199 atoms): 584 to 3,294 s each on 16 vCPUs (AMD EPYC).", "r²SCAN+rVV10 relaxation of a slab in our DFT code (55 atoms): 89 s on 16 vCPUs (Intel Xeon).", "r²SCAN+rVV10 single point of a slab in our DFT code (55 atoms): 55 s on 16 vCPUs (AMD EPYC)."]}